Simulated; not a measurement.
{"formula": "K3Tl3PtO8", "space_group": "R-3m", "property": "elastic stiffness", "method": {"name": "r²SCAN, from the stresses under strains of about 1% with the atoms relaxed, at 0 K", "program": "dft", "known_error": "In our tests of r²SCAN on semiconductors and insulators without moments, the bulk modulus was typically 6% from the measured one (167 crystals), and the shear modulus 4%, mostly too high (57)."}, "notes": ["The constants are the independent ones, in Voigt's notation, with x along a and y in the plane of a and b.", "The first three moduli are a polycrystal's, as Hill's means of Reuss's and Voigt's bounds, and they give the sound speeds and the Debye temperature. The hydrostatic bulk modulus is a single crystal's, in the limit of zero pressure. The minimum conductivity is Cahill's estimate of what vibrations alone would carry in the same solid fully disordered, at high temperature, and isn't the crystal's.", "An elastically stable crystal can still have unstable vibrations.", "The values leave out spin–orbit coupling.", "The remaining notes are on the crystal's structure and ground state.", "In our tests on compounds of Rh, Ir, Pd, Pt or Au with oxygen or a halogen, the gap in r²SCAN was typically 30 to 50% narrower than HSE06's, which may itself be too wide.", "With spin–orbit coupling a gap in r²SCAN is usually too narrow, so it needn't be nearer the real one than the gap without."], "values": {"bulk_modulus_GPa": 79.6, "shear_modulus_GPa": 35.8, "young_modulus_GPa": 93.3, "poisson_ratio": 0.3, "elastically_stable": true, "elastic_constants_GPa": {"C11": 157, "C12": 77.2, "C13": 40.5, "C33": 110, "C44": 27.7, "C14": 0.1}, "density_g_per_cm3": 7.21, "hydrostatic_bulk_modulus_GPa": 76.8, "bulk_modulus_bounds_GPa": [76.8, 82.3], "shear_modulus_bounds_GPa": [34.7, 36.8], "universal_anisotropy_index": 0.38, "bulk_over_shear_modulus": 2.23, "young_moduli_along_x_y_z_GPa": [115, 115, 95.7], "linear_compressibilities_along_x_y_z_per_TPa": [3.08, 3.08, 6.84], "longitudinal_sound_speed_km_per_s": 4.2, "transverse_sound_speed_km_per_s": 2.23, "mean_sound_speed_km_per_s": 2.49, "debye_temperature_K": 293, "minimum_lattice_thermal_conductivity_W_per_m_K": 0.75}, "structure": {"cell": {"a": 6.751, "c": 18.43}, "sites": [["K", "9d", 0.5, 0, 0.5], ["Tl", "9e", 0.5, 0, 0], ["Pt", "3a", 0, 0, 0], ["O", "6c", 0, 0, 0.2681], ["O", "18h", 0.1473, 0.8527, 0.0582]], "relaxed_in": "r²SCAN", "starting_structure": "a guess, made by putting other elements into another crystal's structure, and relaxing or resizing it with learned potentials"}, "ground_state": {"method": "r²SCAN", "program": "dft", "energy_above_hull_meV_per_atom": 0, "magnetic_order": "none"}, "run_times": {"this_property": ["r²SCAN relaxation in a fixed cell for the elastic constants, 4 runs (15 atoms, 108 k-points, 4 steps): 9 to 17 s each on 16 vCPUs, summing to 47 s."]}}